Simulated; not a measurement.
{"property": "nucleation of a metal on a surface: a small cluster", "metal": "W", "atoms": 2, "substrate": "chlorinated monoclinic HfO₂(-111), with 2.3 terminal Cl and 6.9 bridging Cl per nm²", "series": ["W clusters on chlorinated monoclinic HfO₂(-111), with 2.3 terminal Cl and 6.9 bridging Cl per nm², by the number of atoms", "Clusters of 2 atoms on chlorinated monoclinic HfO₂(-111), with 2.3 terminal Cl and 6.9 bridging Cl per nm², by the metal", "Clusters of 2 W atoms, by the substrate"], "slab": "The slab was cut from the bulk crystal, with 3 trilayers, of which the lowest is held. Some of the top layer's O were each exchanged for two Cl, at places that were sought with the learned potential PET-MAD and ranked in r²SCAN+rVV10. Its back has the same ending, which is held too. Its cell has 120 atoms. Its Cl are crowded, as close as about 3 Å, so a metal that takes one off also releases strain.", "method": "Plane-wave PAW DFT, with a dipole correction, a 2×2 k-mesh and 0.03 eV of Gaussian smearing, from which the energies are extrapolated to none. r²SCAN+rVV10 (cutoff 570 eV) chose the structures. PBEsol (510 eV) and rev-vdW-DF2 (510 eV) relaxed those again wherever they give a value, with no wider search. All are on r²SCAN+rVV10's lattice. HSE06+D3(BJ) (510 eV) gives single points on r²SCAN+rVV10's structures. In the DFT code each final energy had a search for lower electronic states with collinear spins, which doesn't try every magnetic order. There is no spin–orbit, zero-point or thermal term, and no vibrations were calculated. The free atom is in each method's lowest state, which needn't be the real atom's.", "search": "The learned potentials PET-MAD-S v1.6.0 and PET-OMat-S v1.0.0 (with D3) and a third one relaxed 430 random, grown and altered starts, and any that split or came within 4.3 Å of its periodic image was dropped. r²SCAN+rVV10 at 450 eV on a 1×1 k-mesh shifted off Γ began to relax 8 of their low structures, and went on with 1, of which 1 had the full settings. A potential also chose some of the relaxations' steps, but every structure here ends on DFT's own forces (at most 0.06 eV/Å, or 0.08 in the other relaxed methods).", "definitions": "On the learned potentials most of this metal's clusters break bonds of this surface, so flat and heaped ones aren't compared. The energies are of the lowest structure that was met by relaxing clusters onto the surface, and include any reaction, so the binding against free atoms is only a lower bound. A positive binding is a gain.", "known_errors": "This method missed our own marks against measurements. In r²SCAN+rVV10, dimers' binding on metals had a median error of 47% (0.09 eV; always guessing the measured median gives 34%), too strong in 6 of 14, with the right sign in 10 of 11 changes over 0.1 eV. Lone atoms' binding, nearly all on metals, had a median error of 26% (0.53 eV; always guessing the measured median gives 15%), too strong in 21 of 26, with the right sign in 48 of 62 changes over 0.1 eV. Whether the flat cluster of six is the lower gave the observed wetting in 50 of 59 pairs, and wrongly said 'wets' in 9 and 'does not wet' in 0, while guessing that metals alone are wetted gets 50. No nitride, silica or passivated face was among these. A search of twice the effort from another seed, on 5 random pairs of this sort, ended over 0.1 eV lower for 3 of 10 structures and as much higher for 1 (by at most 0.6 eV, or 4% of that one's binding against free atoms).", "doubts": ["Some of these results are doubtful; see the notes after them."], "energies_eV": {"binding per atom, against lone adatoms": {"r²SCAN+rVV10": 0.54, "PBEsol": 0.55, "rev-vdW-DF2": 0.52, "HSE06+D3(BJ)": 0.52}, "energy per atom over the bulk metal": {"r²SCAN+rVV10": 4.34, "PBEsol": 4.02, "rev-vdW-DF2": 4.06}, "binding per atom, against free atoms": {"r²SCAN+rVV10": 4.02, "PBEsol": 5.12, "rev-vdW-DF2": 4.68, "HSE06+D3(BJ)": 3.98}}, "agreement_on_the_sign": {"binding per atom, against lone adatoms": "all 4 methods agree"}, "structures_in_r²SCAN+rVV10": {"surface_cell_ang": [[11.87, 0.0], [-4.94, 11.03]], "lowest": {"shape": "a line", "distances_between_neighbours_ang": [2.35], "each_atom's_nearest_in_the_slab_ang": ["Cl 2.29, Cl 2.44", "O 2.18, Cl 2.43, Cl 2.45, Cl 2.46"], "heights_over_the_clean_slab's_highest_atom_but_H_ang": [0.25, -0.47], "slab_bonds_parted": {"Cl–Hf": 3}, "largest_move_of_a_slab_atom_but_H_ang": 3.02, "bader_charge_e": 1.58, "atoms'_Hirshfeld_moments_muB": [0.8, -0.1], "moment_of_the_cell_muB": 0.0, "highest_filled_and_lowest_empty_level_on_the_mesh_from_the_vacuum_eV": [-5.33, -4.44], "binding_within_the_cluster_lifted_off_and_frozen_eV": 3.34, "binding_of_that_frozen_cluster_to_the_slab_eV": 4.69, "distance_to_its_periodic_image_ang": 9.8, "atoms_from_its_middle_ang": ["W 1.08 -0.29 0.36", "W -1.08 0.29 -0.36"], "nearest_slab_atoms_ang": ["O -1.50 0.51 -2.49", "Cl 1.99 1.48 1.50", "Cl -1.06 -0.14 2.03", "Cl 1.24 -2.71 0.15", "Cl -1.12 2.74 -0.40", "Cl -1.90 -1.98 -0.84", "Cl -3.74 0.43 0.17", "Hf 2.50 0.32 -1.95", "Hf -0.16 -1.19 -2.55", "Hf -3.54 0.16 -2.30", "Hf -0.13 2.17 -2.75", "O 1.82 -1.60 -2.46"]}}, "states_in_HSE06+D3(BJ)": {"lowest": {"moment_of_the_cell_muB": 0.0, "highest_filled_and_lowest_empty_level_on_the_mesh_from_the_vacuum_eV": [-5.59, -4.18]}, "clean slab": {"band_edges_from_the_vacuum_on_a_2x2_mesh_through_Gamma_eV": [-8.44, -4.04]}}, "lone_adatom": {"binding_against_the_free_atom_eV": {"r²SCAN+rVV10": 3.47, "PBEsol": 4.58, "rev-vdW-DF2": 4.16, "HSE06+D3(BJ)": 3.46}, "in_r²SCAN+rVV10": {"each_atom's_nearest_in_the_slab_ang": ["Cl 2.25, O 2.31, Cl 2.45, Cl 2.45, Cl 2.48"], "heights_over_the_clean_slab's_highest_atom_but_H_ang": [-0.4], "slab_bonds_parted": {"Cl–Hf": 4}, "largest_move_of_a_slab_atom_but_H_ang": 2.4, "bader_charge_e": 1.02, "atoms'_Hirshfeld_moments_muB": [0.7], "moment_of_the_cell_muB": 0.0, "highest_filled_and_lowest_empty_level_on_the_mesh_from_the_vacuum_eV": [-5.57, -4.46]}}, "free_atom's_unpaired_electrons": {"r²SCAN+rVV10": 6.0, "PBEsol": 6.0, "rev-vdW-DF2": 6.0, "HSE06+D3(BJ)": 6.0}, "bulk_metal_cohesive_energy_eV": {"r²SCAN+rVV10": 8.35, "PBEsol": 9.14, "rev-vdW-DF2": 8.73}, "clean_slab_in_r²SCAN+rVV10": {"band_edges_from_the_vacuum_on_a_2x2_mesh_through_Gamma_eV": [-7.85, -4.4]}, "notes_on_the_results": {"doubts": ["Under the lone adatom, a slab atom over 4.5 Å away moved by 0.5 Å, so its energy may include a change of the surface itself.", "Under the lowest cluster, a slab atom over 4.5 Å away moved by 0.4 Å, so its energy may include a change of the surface itself.", "On the learned potentials, bonds of the slab parted under 95% of the clusters of four that were let down on it. Such structures are many, so a lower one may well have been missed, for the lone adatom too."]}, "run_times": ["relaxations with a learned potential, and not DFT, 3 runs (121 to 122 atoms): 5 to 10 s each on one shared H100.", "search for a cluster's structures on the learned potential PET-MAD-S v1.6.0, 2 runs (121 to 122 atoms): 739 to 1,255 s each on 8 vCPUs (Intel Xeon).", "search for a cluster's structures on the learned potential PET-OMat-S v1.0.0, 2 runs (121 to 122 atoms): 440 to 1,555 s each on 8 vCPUs (AMD EPYC, Intel Xeon).", "r²SCAN+rVV10 points of a first look at a cluster, in the DFT code, 9 runs (121 to 122 atoms): 341 to 2,099 s each on 8 vCPUs (AMD EPYC, AMD EPYC 9755, Intel Xeon).", "r²SCAN+rVV10 points of a first look at a cluster (first steps chosen on PET-MAD-S v1.6.0, corrected to them), in the DFT code, 4 runs (121 to 122 atoms): 541 to 865 s each on 8 vCPUs (AMD EPYC, AMD EPYC 9755).", "r²SCAN+rVV10 points of a first look at a cluster (first steps chosen on PET-OMat-S v1.0.0, corrected to them), in the DFT code, 3 runs (121 to 122 atoms): 412 to 1,878 s each on 8 vCPUs (AMD EPYC, AMD EPYC 9755).", "r²SCAN+rVV10 points that relax a cluster (first steps chosen on PET-MAD-S v1.6.0, corrected to them), in the DFT code, 2 runs (121 to 122 atoms): 1,222 to 1,531 s each on 8 vCPUs (AMD EPYC, AMD EPYC 9755).", "r²SCAN+rVV10 points that relax a cluster, with the search for lower states (first steps chosen on PET-MAD-S v1.6.0, corrected to them), in the DFT code (122 atoms): 6,440 s on 16 vCPUs (Intel Xeon).", "PBEsol points that relax a cluster, with the search for lower states (first steps chosen on PET-MAD-S v1.6.0, corrected to them), in the DFT code (122 atoms): 655 s on 16 vCPUs (AMD EPYC).", "rev-vdW-DF2 points that relax a cluster, with the search for lower states (first steps chosen on PET-MAD-S v1.6.0, corrected to them), in the DFT code (122 atoms): 3,187 s on 16 vCPUs (Intel Xeon).", "HSE06+D3(BJ) single point of a cluster on its slab, with the search for lower states, in the DFT code, 2 runs (121 to 122 atoms): 105 to 133 s each on one H100.", "r²SCAN+rVV10 single points of a cluster lifted off its slab, with the search for lower states, in the DFT code (2 atoms): 84 s on 8 vCPUs (AMD EPYC).", "r²SCAN+rVV10 relaxation of a clean slab (120 atoms): 645 s on 16 vCPUs (AMD EPYC 9R45).", "test of whether clusters break a slab's bonds, on the learned potential PET-MAD-S v1.6.0 (124 atoms): 535 s on 4 vCPUs (AMD EPYC).", "test of whether clusters break a slab's bonds, on the learned potential PET-OMat-S v1.0.0 (124 atoms): 519 s on 4 vCPUs (AMD EPYC).", "drawing of a cluster's random starts, 5 runs (121 to 123 atoms): 3 s each on 4 vCPUs (AMD EPYC).", "r²SCAN+rVV10 points that relax a cluster, in the DFT code, 3 runs (121 atoms): 284 to 513 s each on 8 vCPUs (AMD EPYC 9755, Intel Xeon).", "r²SCAN+rVV10 points that relax a cluster, with the search for lower states, in the DFT code (121 atoms): 1,447 s on 16 vCPUs (Intel Xeon).", "PBEsol relaxation of a clean slab, 2 runs (120 atoms): 86 to 422 s each on 16 vCPUs (AMD EPYC, Intel Xeon).", "PBEsol points that relax a cluster, with the search for lower states, in the DFT code (121 atoms): 1,144 s on 16 vCPUs (AMD EPYC 9755).", "rev-vdW-DF2 relaxation of a clean slab, 2 runs (120 atoms): 250 to 708 s each on 16 vCPUs (AMD EPYC 9755).", "rev-vdW-DF2 points that relax a cluster, with the search for lower states, in the DFT code (121 atoms): 758 s on 16 vCPUs (Intel Xeon).", "HSE06+D3(BJ) single point, with no result as it ran out of memory: 2,209 s on 32 vCPUs (AMD EPYC 9755).", "r²SCAN+rVV10 single point of a clean slab, with the search for lower states, in the DFT code (120 atoms): 1,278 s on 16 vCPUs (Intel Xeon).", "r²SCAN+rVV10 states of a free atom in the DFT code (1 atoms): 43 s on 8 vCPUs (AMD EPYC).", "r²SCAN+rVV10 relaxation of a bulk metal in the DFT code (1 atoms): 11 s on 8 vCPUs (AMD EPYC).", "r²SCAN+rVV10 single point of a clean slab, for its band edges, in the DFT code (120 atoms): 28 s on 32 vCPUs (Intel Xeon).", "PBEsol single point of a clean slab, with the search for lower states, in the DFT code (120 atoms): 184 s on 16 vCPUs (AMD EPYC).", "PBEsol states of a free atom in the DFT code (1 atoms): 14 s on 8 vCPUs (AMD EPYC).", "PBEsol relaxation of a bulk metal in the DFT code (1 atoms): 8 s on 8 vCPUs (AMD EPYC).", "rev-vdW-DF2 single point of a clean slab, with the search for lower states, in the DFT code (120 atoms): 477 s on 16 vCPUs (Intel Xeon).", "rev-vdW-DF2 states of a free atom in the DFT code (1 atoms): 27 s on 8 vCPUs (AMD EPYC).", "rev-vdW-DF2 relaxation of a bulk metal in the DFT code (1 atoms): 9 s on 8 vCPUs (AMD EPYC).", "single point of the clean slab, with no result as it ran out of memory: 3,961 s on 32 vCPUs (AMD EPYC 9755).", "HSE06+D3(BJ) single point of a clean slab, with the search for lower states, in the DFT code (120 atoms): 4,946 s on 60 vCPUs (Intel Xeon).", "HSE06+D3(BJ) states of a free atom in the DFT code (1 atoms): 36 s on 8 vCPUs (AMD EPYC).", "HSE06+D3(BJ) single point of a clean slab, for its band edges, in the DFT code (120 atoms): 295 s on 32 vCPUs (AMD EPYC 9755)."]}